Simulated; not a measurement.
{"formula": "RuRh2Ga3", "space_group": "P-3m1", "property": "orbital make-up of the electronic states", "method": {"name": "r²SCAN, with Löwdin's projections of the states", "program": "our DFT code", "known_error": "In our tests on 61 crystals, our DFT code and VASP agreed within 0.05 eV on a centre and 1 point on a share nine times in ten, but another choice of orbitals often changes a share by 10 to 60% of itself, and typically moves a centre by 0.1 eV, or by 0.3 for an early metal's d and 0.7 for a metal's p."}, "notes": ["Our DFT code projects the states on free atoms' orbitals, made orthogonal by Löwdin's method, and our own script averages over energy, so counts and shares are approximate.", "A shell's centre is the mean energy of the middle 80% of its filled states, over all its element's atoms, and its marks are the means around their 10% and 90% points. Its count includes its share of the bonds, so a formally empty shell has one too.", "Energies are from the Fermi level, and states are counted down to −12 eV, or −17 for Ga 4s and Ga 4p. A shell may have gaps between its marks, so its centre is a mean and needn't be a level. Weight in a distant band can pull a mark far out, and the centre too.", "Densities of states are of both spins, and are converged to about 5%, except beside narrow peaks and in dips. Those at the Fermi level are averaged over about 0.1 eV, so beside a steep edge they take in its tail.", "The rest of the states lies in shells that aren't named, such as most elements' outer s, or in no orbital, as between the atoms. Most metals' empty p shells aren't projected on, so their neighbours' counts and shares take in part of that weight."], "structure": {"cell": {"a": 4.237, "c": 10.387}, "sites": [["Ru", "2d", "1/3", "2/3", 0.1685], ["Rh", "1a", 0, 0, 0], ["Rh", "1b", 0, 0, 0.5], ["Rh", "2d", "1/3", "2/3", 0.6631], ["Ga", "2c", 0, 0, 0.2482], ["Ga", "2d", "1/3", "2/3", 0.4148], ["Ga", "2d", "1/3", "2/3", 0.9167]], "relaxed_in": "r²SCAN", "starting_structure": "a guess, made by putting other elements into another crystal's structure, and relaxing or resizing it with learned potentials"}, "values": {"filled_shells": {"Ru 4d": {"electrons_per_atom": 7.6, "centre_eV": -2.33, "lower_mark_eV": -5.4, "upper_mark_eV": -0.9}, "Rh 4d": {"electrons_per_atom": 8.4, "centre_eV": -2.96, "lower_mark_eV": -5.5, "upper_mark_eV": -1.2}, "Ga 4s": {"electrons_per_atom": 0.9, "centre_eV": -7.94, "lower_mark_eV": -10.1, "upper_mark_eV": -5.0}, "Ga 4p": {"electrons_per_atom": 2.0, "centre_eV": -4.53, "lower_mark_eV": -8.5, "upper_mark_eV": -1.6}}, "states_at_the_fermi_level_per_eV_per_atom": 0.21, "mean_states_per_eV_per_atom_in_ranges_from_the_fermi_level": {"−1.5 to 0 eV": 0.69, "−0.3 to 0 eV": 0.21, "0 to 0.3 eV": 0.2, "0 to 1.5 eV": 0.38}, "shares_at_the_fermi_level_percent": {"Ru 4d": 35, "Rh 4d": 34, "Ga 4p": 18, "Ga 4s": 7, "the rest": 6}, "states_at_the_fermi_level_per_eV_per_atom_of_its_element": {"Ru 4d": 0.43, "Rh 4d": 0.21, "Ga 4s": 0.029, "Ga 4p": 0.075}}, "ground_state": {"method": "r²SCAN", "program": "our DFT code", "energy_above_hull_meV_per_atom": 0, "magnetic_order": "none"}, "notes_on_the_results": {"notes": ["Within 1.5 eV of the Fermi level the density of states, per eV and atom and averaged over about 0.1 eV, is highest (1.28) at −1.45 eV. Within 1.5 eV of the Fermi level it is lowest (0.19) at +0.25 eV."]}, "run_times": {"this_property": ["Our DFT code, r²SCAN single point with density of states (12 atoms, 400 k-points, 2,268-point k-mesh for the density of states): 39 s on 16 vCPUs (Intel Xeon)."]}}